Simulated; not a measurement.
{"material": "Pm-3m CuAu₃(111) on P-6m2 GaSe(0001)", "family": "metals on semiconductors and insulators", "design": {"substrate": "GaSe", "film": "CuAu3", "fit": 1}, "method": "One abrupt interface between two stoichiometric slabs in vacuum, at 0 K, with the film strained to the substrate. Indices are on the axes of each space group's standard setting. Each crystal was relaxed beforehand in r²SCAN+rVV10 in VASP. The learned potential PET-MAD ranked its faces and endings, and with D3 chose the arrangement, and but for magnetic metals and some other magnets set the film's thinning and inner displacements and each slab's far face, which DFT holds as they are. r²SCAN+rVV10 in our DFT code (PAW, 480 eV, dipole correction) relaxed up to 6 Å on each side of the interface, and the same atoms of each slab alone, for up to three pairs of endings. The values are those of the pair with the highest work of separation less the cost of its two cuts, which is the potential's less what the bare slabs gain in DFT. Band edges are those of the unstrained bulk crystals in HSE06, plus any spin–orbit shift from r²SCAN in VASP, lined up by the atoms' potentials in each slab's middle, and followed to the interface along any field there.", "check_against_measurements": {"summary": "The barriers were compared with published measurements on 249 pairs, whatever face was measured and with a pair's two barriers related by its measured gap, and were 0.45 eV off for electrons and 0.53 for holes (root mean square), with the largest misses on wide gaps. Their differences between two substrates under one metal beat predicting none, though for electrons only narrowly without the gaps of over 5 eV, but those between two metals on one substrate didn't: they were 0.44 eV off against 0.38, though 70% of those measured at 0.2 eV or more had the right sign. The works were compared with those of 62 pairs, mostly from liquid drops on ceramics or glass and then raised by 28% (the median by which the solid metals' calculated surface energies exceed their liquids' measured surface tensions), and were 0.76 J/m² too high on average, most of all on nitrides, SiC and diamond, and their differences were worse than predicting none (1.04 against 0.54 J/m²). The dipole is unchecked. Where two metals' barriers were calculated to differ by 0.65 eV or more, the measured difference was typically a third of that, so a ranking of metals is the calculation's, and may not hold in real contacts. The 25 electron barriers that were calculated at 0.6 eV or less, with 1.5 eV or more for holes, were 0.5 eV too low on average. About a fifth of the library was added after this comparison: most of its magnets, ordered alloys and semimetals, every crystal of over 24 atoms, and those with Pr, Nd or a noble gas. Eleven electron barriers with those metals, seven of them Cr's, were then 0.77 eV off, or 0.43 without Cr on BN, which was 2.2 eV too low. Three more were stopped unfinished.", "properties": {"electron barrier": {"bar": "missed, with an error in a change of substrate of 0.63 eV, against a bar of 0.40 and 1.31 for predicting no change", "least_change_taken_as_resolved": "0.65 eV"}, "hole barrier": {"bar": "missed, with an error in a change of substrate of 0.80 eV, against a bar of 0.40 and 1.71 for predicting no change", "least_change_taken_as_resolved": "0.8 eV"}}, "failed": {"a barrier's change between two metals on one substrate": "an error of 0.44 eV, against a bar of 0.40 and 0.38 for predicting no change", "work of separation": "an error in a change of 1.04 J/m², against a bar of 0.45 and 0.54 for predicting no change"}}, "known_limit": "Against measurements of liquid metals on crystals with a gap, this method's works of separation did worse than predicting no change. They are those of ideal, clean faces, and can be many times the measured ones, above all on diamond, SiC and nitrides.", "warnings": ["Nothing tests how far the two crystals would react in time, or whether this interface could be grown. Other faces, endings or oxygen contents can give very different values."], "substrate": {"formula": "GaSe", "space_group": "P-6m2", "lattice_lengths_A": [3.76, 3.76, 16.028], "face": "(0001)", "cells_in_the_ending": 1, "outer_planes_before_relaxing": "Se, Ga at 1.2 Å", "on_the_relaxed_bare_face": "each element's outermost atom lies at a depth of 0.0 Å for Se and 1.2 Å for Ga", "hse06_gap_eV": 1.78, "r2scan_rvv10_gap_without_spin_orbit_coupling_eV": 1.39, "spin_orbit_coupling_included": true, "bare_ionisation_energy_eV": 5.41, "bare_electron_affinity_eV": 3.63}, "film": {"formula": "CuAu3", "space_group": "Pm-3m", "lattice_lengths_A": [3.999, 3.999, 3.999], "face": "(111)", "cells_in_the_ending": 1, "outer_planes_before_relaxing": "CuAu₃, CuAu₃ at 2.3 Å", "on_the_relaxed_bare_face": "each element's outermost atom lies at a depth of 0.0 Å for Au and 0.2 Å for Cu", "note": "The lattice lengths are the unstrained crystal's, and the bare levels the strained film's.", "bare_work_function_eV": 5.12}, "fit": "3 cells of CuAu₃(111) on 7 of GaSe(0001), with [11-2] along [5-4-10], in 85.7 Å² and 172 atoms; the film is strained by +1.6% and +1.6% in the plane and −1.5% along its normal", "values": {"electron_barrier_eV": 0.59, "hole_barrier_eV": 1.19, "work_of_separation_J_per_m2": 0.53, "shortest_distance_across_A": 2.77, "interface_dipole_eV": 0.9}, "standard_errors": {"electron_barrier_eV": 0.01, "hole_barrier_eV": 0.01, "shortest_distance_across_A": 0.01}, "definitions": {"electron_barrier_eV": "The substrate's conduction edge less the Fermi level.", "hole_barrier_eV": "The Fermi level less the substrate's valence edge.", "work_of_separation_J_per_m2": "The energy to part the interface into two relaxed slabs, with the film still strained.", "shortest_distance_across_A": "The shortest distance between an atom of the substrate and one of the film.", "interface_dipole_eV": "How far joining raises the film's levels against the substrate's, from where a common vacuum level puts them.", "standard_errors": "Rough allowances for tied endings, a field in a slab, charge in r²SCAN's bands or a semimetal's gap on the k-mesh. They aren't statistical, and leave out the method's own error."}, "search": ["the learned potential PET-MAD, with D3's dispersion, relaxed 32 placings of 2 pairs of endings, and has a work of separation of 0.53 J/m² for this one", "GaSe ends, before relaxing and in one cell of its face, in Se, Ga at 1.2 Å", "CuAu₃ ends, before relaxing and in one cell of its face, in CuAu₃, CuAu₃ at 2.3 Å"], "other_endings": ["in the same DFT with GaSe ending in another arrangement of the same planes, which ranks 0.00 J/m² behind: electron barrier 0.57 eV, hole barrier 1.21 eV, dipole +0.90 eV and work of separation 0.53 J/m², with a bare ionisation energy of 5.43 eV for GaSe and Cu–Se nearest across (its joined cell's furthest atom, of Cu, moved 0.23 Å)", "another pair of endings ties with the first, in this ranking or in the potential's alone, so its values could have come first"], "bonding": "shortest distance across 2.77 Å (Cu–Se, the film's atom first); contacts within 1.17 times their covalent radii and 0.7 Å of both atoms' shortest: Cu–Se 1.2 per nm² at 2.77 Å, Au–Se 2.3 per nm² at 2.90–2.95 Å", "structure": {"cell_A": [[-1.88, 9.768, 0.0], [-7.52, -6.512, 0.0], [0.0, 0.0, 53.76]], "symbols": "Se Ga Ga Se Se Ga Ga Se Se Ga Ga Se Se Ga Ga Se Se Ga Ga Se Se Ga Ga Se Se Ga Ga Se Se Ga Ga Se Se Ga Ga Se Se Ga Ga Se Se Ga Ga Se Se Ga Ga Se Se Ga Ga Se Se Ga Ga Se Se Ga Ga Se Se Ga Ga Se Se Ga Ga Se Se Ga Ga Se Se Ga Ga Se Se Ga Ga Se Se Ga Ga Se Se Ga Ga Se Se Ga Ga Se Se Ga Ga Se Se Ga Ga Se Se Ga Ga Se Se Ga Ga Se Se Ga Ga Se Cu Au Au Au Cu Au Au Au Cu Au Au Au Cu Au Au Au Cu Au Au Au Cu Au Au Au Cu Au Au Au Cu Au Au Au Cu Au Au Au Cu Au Au Au Cu Au Au Au Cu Au Au Au Cu Au Au Au Cu Au Au Au Cu Au Au Au", "substrate_atoms": 112, "positions_from_the_learned_potential_A": [[-5.64, -3.25, 6.51], [-5.64, -1.08, 7.67], [-5.64, -1.09, 10.11], [-5.64, -3.26, 11.27], [-3.76, -2.17, 14.54], [-5.64, -3.26, 15.7], [-5.64, -3.26, 18.13], [-3.76, -2.17, 19.29], [-5.64, -3.26, 22.55], [-5.64, -1.09, 23.71], [-5.64, -1.09, 26.14], [-5.64, -3.26, 27.3], [-3.76, -2.17, 30.57], [-5.64, -3.26, 31.71], [-5.65, -3.27, 34.14], [-3.78, -2.2, 35.32], [-7.52, 0.0, 6.51], [-7.52, 2.17, 7.67], [-7.52, 2.17, 10.11], [-7.52, -0.0, 11.27], [-5.64, 1.09, 14.54], [-7.52, -0.0, 15.7], [-7.52, -0.0, 18.13], [-5.64, 1.09, 19.29], [-7.52, -0.0, 22.55], [-7.52, 2.17, 23.71], [-7.52, 2.17, 26.14], [-7.52, -0.0, 27.3], [-5.64, 1.09, 30.57], [-7.52, 0.0, 31.72], [-7.52, 0.01, 34.16], [-5.61, 1.09, 35.34], [-3.76, 0.0, 6.51], [-3.76, 2.17, 7.67], [-3.76, 2.17, 10.11], [-3.76, -0.0, 11.27], [-1.88, 1.09, 14.54], [-3.76, -0.0, 15.7], [-3.76, -0.0, 18.13], [-1.88, 1.09, 19.29], [-3.76, -0.0, 22.55], [-3.76, 2.17, 23.71], [-3.76, 2.17, 26.14], [-3.76, -0.0, 27.3], [-1.88, 1.09, 30.57], [-3.76, 0.0, 31.72], [-3.75, 0.0, 34.16], [-1.87, 1.08, 35.35], [-5.64, 3.26, 6.51], [-5.64, 5.43, 7.67], [-5.64, 5.43, 10.11], [-5.64, 3.26, 11.27], [-3.76, 4.34, 14.54], [-5.64, 3.26, 15.7], [-5.64, 3.26, 18.13], [-3.76, 4.34, 19.29], [-5.64, 3.26, 22.55], [-5.64, 5.43, 23.71], [-5.64, 5.43, 26.14], [-5.64, 3.26, 27.3], [-3.76, 4.34, 30.57], [-5.64, 3.26, 31.72], [-5.61, 3.25, 34.17], [-3.77, 4.35, 35.41], [-0.0, 0.0, 6.51], [-7.52, -4.34, 7.67], [-7.52, -4.34, 10.11], [0.0, 0.0, 11.27], [-7.52, 4.34, 14.54], [0.0, 0.0, 15.7], [0.0, 0.0, 18.13], [-7.52, 4.34, 19.29], [0.0, 0.0, 22.55], [-7.52, -4.34, 23.71], [-7.52, -4.34, 26.14], [0.0, 0.0, 27.3], [-7.52, 4.34, 30.57], [-0.0, 0.0, 31.72], [-1.88, 9.75, 34.16], [-7.5, 4.33, 35.32], [-1.88, 3.26, 6.51], [-1.88, 5.43, 7.67], [-1.88, 5.43, 10.11], [-1.88, 3.26, 11.27], [-7.52, -2.17, 14.54], [-1.88, 3.26, 15.7], [-1.88, 3.26, 18.13], [-7.52, -2.17, 19.29], [-1.88, 3.26, 22.55], [-1.88, 5.43, 23.71], [-1.88, 5.43, 26.14], [-1.88, 3.26, 27.3], [-7.52, -2.17, 30.57], [-1.89, 3.26, 31.73], [-1.88, 3.26, 34.19], [-7.51, -2.16, 35.33], [-3.76, 6.52, 6.51], [-1.88, -1.08, 7.67], [-1.88, -1.09, 10.11], [-3.76, 6.51, 11.27], [-1.88, 7.6, 14.54], [-3.76, 6.51, 15.7], [-3.76, 6.51, 18.13], [-1.88, 7.6, 19.29], [-3.76, 6.51, 22.55], [-1.88, -1.09, 23.71], [-1.88, -1.09, 26.14], [-3.76, 6.51, 27.3], [-1.88, 7.6, 30.57], [-3.76, 6.51, 31.72], [-3.76, 6.49, 34.17], [-1.89, 7.59, 35.34], [-0.86, 3.51, 47.08], [-4.64, 0.23, 47.25], [-1.77, 0.79, 47.25], [-3.69, 2.99, 47.25], [-4.01, 4.59, 44.95], [-2.13, 2.42, 44.93], [-4.93, 1.87, 44.93], [-1.18, 5.15, 44.93], [-3.37, 1.34, 42.67], [-7.13, -1.92, 42.67], [-2.43, 4.05, 42.67], [-0.55, 1.88, 42.67], [-0.87, 3.5, 40.4], [-4.63, 0.28, 40.43], [-1.81, 0.81, 40.45], [-3.7, 2.97, 40.38], [-3.98, 4.57, 38.09], [-2.09, 2.42, 38.13], [-6.84, -3.52, 38.16], [-1.18, 5.11, 38.13], [-2.74, -1.92, 47.08], [-6.52, -5.19, 47.25], [-5.53, 5.13, 47.25], [-5.57, -2.43, 47.25], [-5.89, -0.83, 44.95], [-4.01, -3.01, 44.93], [-6.81, -3.55, 44.93], [-3.06, -0.28, 44.93], [-5.25, -4.09, 42.67], [-1.49, -0.83, 42.67], [-4.31, -1.38, 42.67], [-4.31, 6.22, 42.67], [-2.74, -1.94, 40.38], [-6.47, -5.18, 40.43], [-5.55, 5.12, 40.34], [-5.52, -2.48, 40.43], [-5.88, -0.84, 38.33], [-3.98, -2.99, 38.08], [-3.07, 7.32, 38.12], [-3.04, -0.33, 38.18], [-6.5, 2.42, 47.08], [-2.76, 5.66, 47.25], [-7.41, -0.29, 47.25], [-1.81, 8.42, 47.25], [-0.25, 0.25, 44.95], [-7.77, 1.33, 44.93], [-3.05, 7.3, 44.93], [-6.82, 4.06, 44.93], [-1.49, 6.76, 42.67], [-5.25, 3.51, 42.67], [-8.07, 2.97, 42.67], [-6.19, 0.79, 42.67], [-6.5, 2.45, 40.36], [-2.76, 5.66, 40.39], [-7.46, -0.31, 40.44], [-1.81, 8.37, 40.45], [-0.24, 0.25, 38.33], [-7.74, 1.35, 38.16], [-4.97, 1.87, 38.09], [-6.85, 4.03, 38.06]], "relaxed_positions_A": [[-5.64, -3.25, 6.51], [-5.64, -1.08, 7.67], [-5.64, -1.09, 10.11], [-5.64, -3.26, 11.27], [-3.76, -2.17, 14.54], [-5.64, -3.26, 15.7], [-5.64, -3.26, 18.13], [-3.76, -2.17, 19.29], [-5.64, -3.26, 22.55], [-5.64, -1.09, 23.71], [-5.64, -1.09, 26.14], [-5.64, -3.26, 27.3], [-3.76, -2.17, 30.57], [-5.64, -3.26, 31.71], [-5.64, -3.26, 34.12], [-3.77, -2.19, 35.29], [-7.52, 0.0, 6.51], [-7.52, 2.17, 7.67], [-7.52, 2.17, 10.11], [-7.52, 0.0, 11.27], [-5.64, 1.09, 14.54], [-7.52, 0.0, 15.7], [-7.52, 0.0, 18.13], [-5.64, 1.09, 19.29], [-7.52, 0.0, 22.55], [-7.52, 2.17, 23.71], [-7.52, 2.17, 26.14], [-7.52, 0.0, 27.3], [-5.64, 1.09, 30.57], [-7.52, 0.0, 31.72], [-7.52, 0.01, 34.14], [-5.62, 1.08, 35.31], [-3.76, 0.0, 6.51], [-3.76, 2.17, 7.67], [-3.76, 2.17, 10.11], [-3.76, 0.0, 11.27], [-1.88, 1.09, 14.54], [-3.76, 0.0, 15.7], [-3.76, 0.0, 18.13], [-1.88, 1.09, 19.29], [-3.76, 0.0, 22.55], [-3.76, 2.17, 23.71], [-3.76, 2.17, 26.14], [-3.76, 0.0, 27.3], [-1.88, 1.09, 30.57], [-3.76, -0.0, 31.72], [-3.75, 0.0, 34.14], [-1.88, 1.08, 35.33], [-5.64, 3.26, 6.51], [-5.64, 5.43, 7.67], [-5.64, 5.43, 10.11], [-5.64, 3.26, 11.27], [-3.76, 4.34, 14.54], [-5.64, 3.26, 15.7], [-5.64, 3.26, 18.13], [-3.76, 4.34, 19.29], [-5.64, 3.26, 22.55], [-5.64, 5.43, 23.71], [-5.64, 5.43, 26.14], [-5.64, 3.26, 27.3], [-3.76, 4.34, 30.57], [-5.64, 3.26, 31.73], [-5.62, 3.26, 34.16], [-3.77, 4.35, 35.4], [-0.0, 0.0, 6.51], [-7.52, -4.34, 7.67], [-7.52, -4.34, 10.11], [0.0, 0.0, 11.27], [-7.52, 4.34, 14.54], [0.0, 0.0, 15.7], [0.0, 0.0, 18.13], [-7.52, 4.34, 19.29], [0.0, 0.0, 22.55], [-7.52, -4.34, 23.71], [-7.52, -4.34, 26.14], [0.0, 0.0, 27.3], [-7.52, 4.34, 30.57], [-0.0, 0.0, 31.72], [-1.88, 9.77, 34.15], [-7.51, 4.34, 35.31], [-1.88, 3.26, 6.51], [-1.88, 5.43, 7.67], [-1.88, 5.43, 10.11], [-1.88, 3.26, 11.27], [-7.52, -2.17, 14.54], [-1.88, 3.26, 15.7], [-1.88, 3.26, 18.13], [-7.52, -2.17, 19.29], [-1.88, 3.26, 22.55], [-1.88, 5.43, 23.71], [-1.88, 5.43, 26.14], [-1.88, 3.26, 27.3], [-7.52, -2.17, 30.57], [-1.89, 3.26, 31.73], [-1.89, 3.27, 34.18], [-7.51, -2.16, 35.3], [-3.76, 6.52, 6.51], [-1.88, -1.08, 7.67], [-1.88, -1.09, 10.11], [-3.76, 6.51, 11.27], [-1.88, 7.6, 14.54], [-3.76, 6.51, 15.7], [-3.76, 6.51, 18.13], [-1.88, 7.6, 19.29], [-3.76, 6.51, 22.55], [-1.88, -1.09, 23.71], [-1.88, -1.09, 26.14], [-3.76, 6.51, 27.3], [-1.88, 7.6, 30.57], [-3.76, 6.51, 31.73], [-3.76, 6.5, 34.16], [-1.88, 7.6, 35.32], [-0.84, 3.49, 47.1], [-4.62, 0.22, 47.27], [-1.76, 0.78, 47.27], [-3.68, 2.98, 47.27], [-3.99, 4.58, 44.97], [-2.11, 2.4, 44.95], [-4.91, 1.86, 44.95], [-1.16, 5.13, 44.95], [-3.35, 1.32, 42.69], [-7.11, -1.93, 42.69], [-2.41, 4.03, 42.69], [-0.53, 1.86, 42.69], [-0.86, 3.49, 40.44], [-4.61, 0.27, 40.46], [-1.8, 0.8, 40.46], [-3.68, 2.95, 40.42], [-3.98, 4.57, 38.15], [-2.09, 2.43, 38.16], [-6.86, -3.53, 38.19], [-1.19, 5.11, 38.16], [-2.72, -1.93, 47.1], [-6.5, -5.21, 47.27], [-5.52, 5.12, 47.27], [-5.56, -2.45, 47.27], [-5.87, -0.85, 44.97], [-3.99, -3.02, 44.95], [-6.79, -3.57, 44.95], [-3.04, -0.3, 44.95], [-5.23, -4.11, 42.69], [-1.47, -0.85, 42.69], [-4.29, -1.39, 42.69], [-4.29, 6.21, 42.69], [-2.73, -1.95, 40.42], [-6.46, -5.18, 40.46], [-5.53, 5.12, 40.39], [-5.52, -2.49, 40.45], [-5.89, -0.84, 38.37], [-3.99, -2.99, 38.12], [-3.09, 7.32, 38.15], [-3.05, -0.33, 38.19], [-6.48, 2.41, 47.1], [-2.74, 5.64, 47.27], [-7.4, -0.31, 47.27], [-1.8, 8.41, 47.27], [-0.23, 0.24, 44.97], [-7.75, 1.32, 44.95], [-3.03, 7.29, 44.95], [-6.8, 4.05, 44.95], [-1.47, 6.75, 42.69], [-5.23, 3.49, 42.69], [-8.05, 2.95, 42.69], [-6.17, 0.78, 42.69], [-6.49, 2.44, 40.41], [-2.74, 5.66, 40.43], [-7.45, -0.31, 40.45], [-1.8, 8.36, 40.47], [-0.24, 0.24, 38.37], [-7.74, 1.36, 38.18], [-4.97, 1.88, 38.14], [-6.83, 4.03, 38.11]], "largest_force_eV_per_A": 0.04}, "run_times": ["structure search with the learned potential PET-MAD and D3 (172 atoms): 277 s on 16 vCPUs (AMD EPYC).", "r²SCAN+rVV10 potentials and edges of a bulk crystal in our DFT code (8 atoms): 5 s on 16 vCPUs (AMD EPYC).", "HSE06 band edges of a bulk crystal in our DFT code (8 atoms): 9 s on 16 vCPUs (AMD EPYC).", "r²SCAN+rVV10 relaxation of a slab in our DFT code, 5 runs (60 to 172 atoms): 99 to 596 s each on 16 vCPUs (AMD EPYC, Intel Xeon).", "r²SCAN+rVV10 single point of a slab in our DFT code, 2 runs (172 atoms): 372 to 562 s each on 60 vCPUs (AMD EPYC, Intel Xeon).", "r²SCAN+rVV10 single point of a slab in our DFT code, 3 runs (60 to 112 atoms): 139 to 285 s each on 16 vCPUs (AMD EPYC, Intel Xeon)."]}